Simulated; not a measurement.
{"series": "Pairs of P on a site of Si with a defect on a site of C in 4H-SiC, at the charge 0", "what_changes": "the partner", "about": "These values are gathered from the members' own records, and the series may have further members that aren't given here. A pair of members is compared in the methods that have both. The methods disagree on it if two put it in opposite orders, each by more than any stated margin, and it's otherwise too close to tell if one is within that margin. Signs are counted likewise. A percentage is null where the mean size is within the margin. Agreement between methods doesn't show that they're right.", "quantities": [{"quantity": "the relaxation volume, in Å³", "methods_and_checks": ["Plane-wave PAW DFT, from supercells' stresses, with each method on its own lattice. Against measurements, and as a share of their mean size, HSE06 missed the volumes of 12 dopants in Si, Ge, GaAs and diamond by 20% on average, the pressure shifts of 16 levels in Si, Ge, GaAs and InP by 19%, and the traceless dipoles of 6 defects in Si and diamond by 26%, with every clear sign right. Most of those levels' shifts are largely the band's own. No other host was checked, and so no oxide or nitride."], "members": [{"member": "B on a site of C", "HSE06": 2.3, "DD-r²SCAN": 2.4, "r²SCAN": 2.5}, {"member": "Cl on a site of C", "HSE06": 12.2, "DD-r²SCAN": 12.3, "r²SCAN": 12.5}, {"member": "F on a site of C", "HSE06": 5.5, "DD-r²SCAN": 5.6, "r²SCAN": 5.8}, {"member": "N on a site of C", "HSE06": 0.4, "DD-r²SCAN": 0.3, "r²SCAN": 0.4}, {"member": "P on a site of C", "HSE06": 10.9, "DD-r²SCAN": 11.0, "r²SCAN": 11.1}, {"member": "a vacancy of C", "HSE06": -2.4, "DD-r²SCAN": -2.0, "r²SCAN": -2.0}], "agreement": {"margin": 0.7, "all methods": {"on_each_member's_sign": {"agree": 5, "disagree": 0, "too_close_to_tell": 1}, "on_each_pair's_order": {"agree": 15, "disagree": 0}}, "DD-r²SCAN against HSE06": {"on_each_member's_sign": {"agree": 5, "disagree": 0, "too_close_to_tell": 1}, "on_each_pair's_order": {"agree": 15, "disagree": 0}, "mean_difference": 0.117, "mean_absolute_difference_as_percent_of_the_mean_size": 2.7, "mean_absolute_difference_in_changes_between_members_as_percent_of_their_mean_size": 2.3}, "r²SCAN against HSE06": {"on_each_member's_sign": {"agree": 5, "disagree": 0, "too_close_to_tell": 1}, "on_each_pair's_order": {"agree": 15, "disagree": 0}, "mean_difference": 0.233, "mean_absolute_difference_as_percent_of_the_mean_size": 4.2, "mean_absolute_difference_in_changes_between_members_as_percent_of_their_mean_size": 2.2}}}]}